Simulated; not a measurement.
{"reaction": "HfI4 + TiCl4 → HfClI3 + TiCl3I", "what": "Exchange of ligands in the gas: I on Hf changes places with Cl on the Ti of TiCl4.", "about": "One reaction of two uncharged molecules in the gas. The first is a precursor for atomic layer or chemical vapour deposition, a fragment of one or the product of its earlier exchanges, and the other a co-reactant, etchant, by-product or radical that it may meet. Such reactions run where doses overlap, and are only analogues of those on a surface. The reaction was listed by rule, so the same pair may react faster in another way, and its molecules may never have been made. Each is taken as a monomer, though some, such as BH3 and many of Al's, dimerise. Formulas show which atoms are joined, and no multiple bonds.", "method": {"program": "PySCF 2.15.1, in Gaussian basis sets with density fitting. Elements beyond Kr have scalar-relativistic core potentials, and lighter ones no relativity.", "search": "The learned potential OrbMol-v2 searched each molecule's shapes, conformers and spins. It sought the path from random guesses with the bonds half made, and by drawing the free molecules together, and followed each saddle down on both sides. Isomers of one complex are taken to interconvert freely.", "structures": "The lowest few forms of each molecule and the lowest path's saddles were relaxed in ωB97X-D3(BJ), in def2-TZVP with def2-SVP on C and H. So were that path's intermediates, and the reactants' complex and the deepest one where the potential binds them by over 34 kJ/mol, in one whole spin. That functional also gave the harmonic vibrations (by finite differences), the dipoles, the Mayer bond orders and the Hirshfeld charges, whose free atoms are spherical, spin-restricted Hartree–Fock ones.", "energies": "Single points on those structures in def2-TZVPD, with no counterpoise correction. ωB97M-V is the main method, and each molecule has the spin that is lowest in it. Open shells are unrestricted, and so is a singlet saddle, pair's complex or molecule with a partly filled d shell, where ωB97X-D3(BJ) finds that lower. Those states were tested for stability only in that functional, from which the others start. The d⁰ molecules of Cr, Ru and Os were tested too, unless a doubt says otherwise, but are taken as open shells only where all four functionals prefer that by 8 kJ/mol or more, since exact exchange favours it. Other singlet molecules are restricted and untested. r²SCAN has no exact exchange, and usually puts barriers too low. Spin–orbit coupling is left out, but for the levels of free O, OH and halogen atoms, which are from separate first-order PBE0 runs in our DFT code.", "CCSD(T)": "On restricted Hartree–Fock orbitals with a frozen core, in def2-TZVPP, plus MP2's change on going to def2-QZVPP. It isn't extrapolated to a complete basis. Transition metals' outer s and p shells, and the d shells of Ga to Br and In to I, are correlated in these valence bases with no counterpoise correction, which overbinds their saddles and complexes (by up to 26 kJ/mol, or 39%, in a few tests in MP2).", "thermal_terms": "Ideal gases at 1 bar, of rigid rotors with unscaled harmonic vibrations, each in one conformer. The entropy of modes under about 100 cm⁻¹ is damped by Grimme's formula. All the methods share these terms.", "rates": "Transition-state theory from the free reactants over each saddle, with Eckart's tunnelling. That is in series with their meeting, as hard spheres 5 Å across, and with the products' parting, by detailed balance with such a meeting (or for a single product, with its falling apart at kT/h). They're forward rates, in the limit of high pressure, with any complex in a steady state. An error of 10 kJ/mol changes one eightfold at 300 °C. The shared entropies' error can be tenfold too, and isn't in the spread."}, "known_errors": ["Against measurements on small molecules, ωB97M-V missed three of our five marks. Its reaction enthalpies are off by 7 kJ/mol on average (8%) in 27 cases with no transition metal, which passed, and by 20 (24%) in 14 with one, which missed. Its 16 rates of abstraction are off threefold on average, which passed. Its 12 other rates are off twentyfold, and their changes between like cases by 106%, which missed. The worst are its only two of transition metals: Ti(NMe2)4 with NH3 is ten million times too slow, for no known reason, and Fe(CO)4 with H2, which changes spin, 20,000 times too fast. Its 20 activation energies are off by 7 kJ/mol (42%), which missed. In that order CCSD(T), which lacks that Ti case, is off by 6%, 16%, elevenfold, eightfold and 21%. Four more cases have no calculated rate. Nearly all the rates are of silanes and germanes, and none is of Mo, W, Ru, Rh or Ir, nor of an exchange between centres, a silylation, an addition to an oxo or a transfer of O.", "In 47 random cases with a rate, most of them small, a separate search from other random starts gave one over ten times higher in 1 (2%), by 300,000 times, and over ten times lower in 2.", "DFT refines only the potential's lowest saddle for a stage, unless that fails. "], "molecules": {"HfI4": {"spin": "singlet", "reacting_bonds": ["Hf–I 2.64 Å, order 1.26"], "charges_e": ["Hf +0.39"], "dipole_D": 0.0, "symmetry_number": 12}, "TiCl4": {"spin": "singlet", "reacting_bonds": ["Ti–Cl 2.16 Å, order 1.20"], "dipole_D": 0.0, "symmetry_number": 12}, "HfClI3": {"spin": "singlet", "reacting_bonds": ["Hf–Cl 2.31 Å, order 1.20"], "charges_e": ["Hf +0.45"], "dipole_D": 0.43, "symmetry_number": 3}, "TiCl3I": {"spin": "singlet", "reacting_bonds": ["Ti–I 2.50 Å, order 1.30"], "dipole_D": 0.55, "symmetry_number": 3}}, "reaction_enthalpy_at_298_K_kJ_mol": {"ωB97M-V": -4.0, "PW6B95-D3(BJ)": -5.0, "PBE0-D3(BJ)": -4.7, "r²SCAN-D4": -7.2, "CCSD(T)": -5.9, "range": "3.2 kJ/mol, of values near zero", "signs": "agree"}, "of_which_zero_point_kJ_mol": -0.1, "reaction_entropy_at_298_K_J_mol_K": 27.2, "ωB97M-V_reaction_free_energy_at_1_bar_kJ_mol": {"100 °C": -14.1, "200 °C": -16.7, "300 °C": -19.4, "400 °C": -22.1}, "paths": [{"whole_spin": "singlet", "tries": 192, "path": "The lowest found. A lower one may exist.", "stages": [{"saddle_between": "the reactants' complex and an intermediate with both the old and the new bonds, by descents in DFT", "imaginary_mode_cm-1": "26i", "enthalpy_over_the_free_reactants_at_298_K_kJ_mol": {"ωB97M-V": -11.9, "PW6B95-D3(BJ)": -20.7, "PBE0-D3(BJ)": -13.1, "r²SCAN-D4": -2.8, "range": "17.9 kJ/mol, 148% of their mean size", "signs": "agree"}, "of_which_zero_point_kJ_mol": 1.0, "entropy_at_298_K_J_mol_K": -157.2, "parting": ["Hf–I 2.66 Å, order 1.19", "Ti–Cl 2.18 Å, order 1.05"], "forming": ["Hf–Cl 3.37 Å, order 0.11", "Ti–I 3.87 Å, order 0.05"], "charge_on_the_first_reactants_atoms_e": -0.02, "structure_Å": "Hf 0.00 0.00 0.00; I -1.51 -2.01 0.82; I -1.18 1.61 -1.73; I 1.29 1.24 1.96; I 1.92 -1.15 -1.39; Ti -2.06 1.45 3.88; Cl -3.97 1.61 4.86; Cl -1.19 -0.42 4.46; Cl -0.87 3.13 4.52; Cl -2.46 1.52 1.74"}, {"saddle_between": "an intermediate with both the old and the new bonds and the products' complex, by descents in DFT", "imaginary_mode_cm-1": "18i", "enthalpy_over_the_free_reactants_at_298_K_kJ_mol": {"ωB97M-V": -6.0, "PW6B95-D3(BJ)": -15.4, "PBE0-D3(BJ)": -10.0, "r²SCAN-D4": 1.5, "range": "16.9 kJ/mol, 205% of their mean size", "signs": "too near zero to tell"}, "of_which_zero_point_kJ_mol": 1.2, "entropy_at_298_K_J_mol_K": -160.1, "parting": ["Hf–I 3.19 Å, order 0.28", "Ti–Cl 4.15 Å, order 0.00"], "forming": ["Hf–Cl 2.33 Å, order 1.13", "Ti–I 2.55 Å, order 1.12"], "charge_on_the_first_reactants_atoms_e": 0.06, "structure_Å": "Hf 0.00 0.00 0.00; I 0.11 2.80 1.53; I -0.03 -2.27 -1.37; I 0.38 -0.97 2.46; I 2.11 1.17 -1.14; Ti -1.92 2.86 3.07; Cl -2.11 0.83 -0.55; Cl -3.18 4.47 2.42; Cl -2.99 1.00 2.99; Cl -1.21 3.23 5.05"}], "lowest_complexes_found": [{"what": "an intermediate with both the old and the new bonds", "enthalpy_over_the_free_reactants_at_298_K_kJ_mol": {"ωB97M-V": -1.4, "PW6B95-D3(BJ)": -14.6, "PBE0-D3(BJ)": -8.2, "r²SCAN-D4": 6.8, "range": "21.4 kJ/mol, of values near zero", "signs": "differ"}, "entropy_at_298_K_J_mol_K": -151.4, "parting": ["Hf–I 2.85 Å, order 0.61", "Ti–Cl 2.49 Å, order 0.57"], "forming": ["Hf–Cl 2.51 Å, order 0.61", "Ti–I 2.70 Å, order 0.81"], "charge_on_the_first_reactants_atoms_e": 0.08}]}], "rates": {"°C": [100, 200, 300, 400], "log10_rate_constant_cm3_per_molecule_and_s": {"ωB97M-V": [-14.2, -14.4, -14.5, -14.6], "PW6B95-D3(BJ)": [-12.9, -13.3, -13.6, -13.8], "PBE0-D3(BJ)": [-13.7, -14.0, -14.2, -14.3], "r²SCAN-D4": [-15.2, -15.2, -15.2, -15.2], "range": [2.3, 1.9, 1.6, 1.4]}, "ωB97M-V_log10_chance_per_collision": [-4.4, -4.7, -4.8, -4.9], "ωB97M-V_limited_at_300_°C_by": "a saddle", "ωB97M-V_tunnelling_factor_at_the_highest_saddle": [1.0, 1.0, 1.0, 1.0]}, "doubts": ["Some of these results are doubtful; see the notes after them."], "notes_on_the_results": {"doubts": ["DFT didn't confirm the potential's lowest saddle for a stage of the singlet path, so the one given is from its next, which was up to 39 kJ/mol higher.", "Its highest saddle lies below the free reactants in electronic energy, where transition-state theory overstates the rate. No barrier was sought on the way into the complex before it."]}, "run_times": ["search over shapes, conformers and spins, with the learned potential OrbMol-v2, 4 runs (5 atoms): 14 to 20 s each on 4 vCPUs (AMD EPYC, Intel Xeon).", "ωB97X-D3(BJ) relaxations and vibrations, and single points in four functionals, in PySCF, 4 runs (5 atoms): 186 to 312 s each on 8 vCPUs (AMD EPYC).", "search for a reaction's path, with the learned potential OrbMol-v2, 2 runs (10 atoms): 165 to 295 s each on 16 vCPUs (AMD EPYC).", "ωB97X-D3(BJ) saddle search and vibrations, and single points in four functionals, in PySCF, 2 runs (10 atoms): 28,015 to 30,742 s each on 32 vCPUs (AMD EPYC).", "ωB97X-D3(BJ) relaxation of a complex, its vibrations, and single points in four functionals, in PySCF (10 atoms): 3,132 s on 32 vCPUs (Intel Xeon).", "CCSD(T) in a triple-zeta basis, and MP2 in that and a quadruple-zeta one, in PySCF, 2 runs (5 atoms): 960 to 1,367 s each on 16 vCPUs (AMD EPYC).", "CCSD(T) in a triple-zeta basis, and MP2 in that and a quadruple-zeta one, in PySCF, 2 runs (5 atoms): 423 to 821 s each on 8 vCPUs (AMD EPYC)."]}